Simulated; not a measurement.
{"property": "how strain changes a point defect's energies", "host": "wurtzite GaN", "formula": "GaN", "defect": "Zn on a site of Ga paired with a vacancy of N", "symbol": "Zn_Ga–v_N", "method": "Plane-wave PAW DFT, in a supercell of 156 sites with one k-point away from Γ, Gaussian smearing of 0.01 eV and no symmetry, at 0 K and without vibrations, dispersion or spin–orbit coupling. Each charge starts from its own lowest site, structure and spin, which a search of many sites, rebonded shapes and random moves had found in r²SCAN and HSE06, without strain and with an older build. HSE06 relaxed the atoms to 0.005 eV/Å without strain, and to 0.01 at each strain of the series. DD-r²SCAN and r²SCAN each moved the atoms again, without strain. Each method has its own lattice and elastic constants, and its cutoff's middle is 510 eV in HSE06, 570 eV in DD-r²SCAN and 570 eV in r²SCAN. DD-r²SCAN is a dielectric-dependent global hybrid on r²SCAN, whose 18.4% of exact exchange is the inverse of r²SCAN's optical permittivity. G₀W₀ gives only the slope of the host's gap, on r²SCAN's orbitals and lattice and among 6×6×2 k-points, and warned that its gap or screening isn't converged. Each relaxed cell was searched for lower electronic states. A strained one starts from the unstrained structure and magnetic order, so another form may come lower under strain. Dipoles come from the stress less the perfect supercell's, averaged over the defect's own symmetry. Charged formation energies have Kumagai and Oba's correction, with r²SCAN's static permittivity and its slope in the strain. Their dipoles take the band edge's own slope, in place of the program's estimated offset.", "known_error": "Against measurements, and as a share of their mean size, HSE06 missed the volumes of 12 dopants in Si, Ge, GaAs and diamond by 20% on average, the pressure shifts of 16 levels in Si, Ge, GaAs and InP by 19%, and the traceless dipoles of 6 defects in Si and diamond by 26%, with every clear sign right. Most of those levels' shifts are largely the band's own. No other host was checked, and so no oxide or nitride.", "definitions": "Strain and stress are positive in tension. The conventional cell's a lies along x and its b in the plane of x and y, and tensors are listed as xx, yy, zz, yz, xz and xy. The elastic dipole is minus the formation energy's slope in the strain, with the atoms' chemical potentials fixed. The relaxation volume is that energy's slope in the pressure, where 1 Å³ is 6.24 meV/GPa. It's the crystal's change of volume at a fixed number of sites. An atom's listed neighbours are only its nearest, and may leave out bonds that are over about a tenth longer. So these volumes and the series leave out the new site that a vacancy's atom may take elsewhere, which its formation volume and enthalpy would include. A charged defect's values depend on where its electrons go, and have the Fermi level tied to the valence band's top unless they name the conduction band. Where a strain splits either edge, dipoles and slopes take its mean, while the series takes the highest valence state and the lowest conduction one. Under biaxial strain the crystal is a film on the named plane with a free face, and under uniaxial stress a bar along the named direction with free sides, both by linear elasticity. Slopes are for the printed orientation under each equivalent plane or direction. The series takes at each sign the one that lowers the energy most, as if the defect could turn. Each charge is oriented and turned by itself, so the difference of two charges' printed slopes needn't be a level's. The values hold only for the printed form and its copies under the host's symmetry. Any form on an unlike site or along an unlike bond (basal instead of along c, or the reverse) wasn't strained, though it can lie close in energy and have slopes of the other sign.", "notes": [], "host_crystal": {"space_group": "P6_3mc", "a_b_c_Å": {"HSE06": [3.185, 3.185, 5.178], "DD-r²SCAN": [3.171, 3.171, 5.157], "r²SCAN": [3.184, 3.184, 5.184]}, "volume_per_atom_Å3": {"HSE06": 11.37, "DD-r²SCAN": 11.23, "r²SCAN": 11.38}, "bulk_modulus_GPa": {"HSE06": 199, "DD-r²SCAN": 209, "r²SCAN": 196}, "elastic_constants_in_HSE06_GPa": {"C11": 368, "C12": 134, "C13": 96, "C33": 402, "C44": 101, "C66": 117}, "band_gap_eV": {"HSE06": 3.22, "DD-r²SCAN": 3.81, "r²SCAN": 2.37}, "gap_under_pressure_meV_per_GPa": {"HSE06": 38.6, "DD-r²SCAN": 37.6, "r²SCAN": 35.7, "G₀W₀": 46.2}, "dipole_to_add_per_unit_charge_for_the_conduction_band_in_HSE06_eV": [5.9, 5.9, 11.2, 0.0, 0.0, 0.0]}, "states": [{"charge": 2, "net_spin_μB": 0, "structure_in_HSE06": {"point_group_within_0.1_Å": "m", "in_words": "One Zn has 3 N at 1.93 to 1.94 Å, and lies 0.36 Å from a site of Ga, which in the perfect crystal has 4 neighbours at a mean 1.95 Å. A site of N, which in the perfect crystal has 4 neighbours at a mean 1.95 Å, is empty, with 1 Zn at 2.31 Å and 3 Ga at 2.36 to 2.45 Å from its middle. The host's other largest moves are Ga by 0.50 Å, Ga by 0.42 Å and Ga by 0.41 Å.", "nearest_atoms_Å": ["Zn -0.94 0.55 0.38", "N -0.63 2.29 -0.41", "N -2.30 -0.59 -0.41", "N -0.64 0.37 2.29", "Ga 2.87 0.58 0.40", "Ga 0.93 -2.78 0.40", "Ga 0.93 -0.54 -2.82"]}, "Bader_charges_and_volumes_in_HSE06": "Zn +1.05 e and 13.5 Å³; the perfect host's Ga +1.69 e and 9.1 Å³; the perfect host's N -1.69 e and 13.7 Å³", "elastic_dipole_eV": {"HSE06": [15.2, 16.1, 9.5, -0.4, 0.8, 0.8], "DD-r²SCAN": [15.4, 16.3, 9.5, -0.4, 0.8, 0.8], "r²SCAN": [14.9, 15.7, 9.1, -0.4, 0.8, 0.7]}, "relaxation_volume_Å3": {"HSE06": 10.9, "DD-r²SCAN": 10.5, "r²SCAN": 10.8}, "relaxation_volume_with_the_Fermi_level_at_the_conduction_band_Å3": {"HSE06": 23.3, "DD-r²SCAN": 22.6, "r²SCAN": 22.2}, "slopes_of_the_formation_energy": {"meV_per_%_of_biaxial_strain": {"(0 0 1)": {"HSE06": -267, "DD-r²SCAN": -272, "r²SCAN": -263}}, "meV_per_%_of_strain_under_uniaxial_stress": {"[1 0 0], [0 1 0]": {"HSE06": -85, "DD-r²SCAN": -85, "r²SCAN": -83}, "[1 1 0]": {"HSE06": -102, "DD-r²SCAN": -103, "r²SCAN": -100}}}}, {"charge": 0, "net_spin_μB": 0, "structure_in_HSE06": {"point_group_within_0.1_Å": "3m", "in_words": "One Zn has 3 N at 1.98 Å, and lies on a site of Ga, which in the perfect crystal has 4 neighbours at a mean 1.95 Å. A site of N, which in the perfect crystal has 4 neighbours at a mean 1.95 Å, is empty, with 3 Ga at 1.91 Å and 1 Zn at 2.06 Å from its middle.", "nearest_atoms_Å": ["Zn 0.00 0.00 -1.03", "Ga 0.00 1.80 1.67", "Ga -1.56 -0.90 1.67", "Ga 1.56 -0.90 1.67", "N 1.65 -0.95 -1.56", "N 0.00 1.90 -1.56", "N -1.65 -0.95 -1.56"]}, "Bader_charges_and_volumes_in_HSE06": "Zn +1.01 e and 12.0 Å³", "elastic_dipole_eV": {"HSE06": [-1.7, -1.7, -0.5, 0.0, 0.0, 0.0], "DD-r²SCAN": [-2.1, -2.1, -0.7, 0.0, 0.0, 0.0], "r²SCAN": [-2.3, -2.3, -1.1, 0.0, 0.0, 0.0]}, "relaxation_volume_Å3": {"HSE06": -1.1, "DD-r²SCAN": -1.3, "r²SCAN": -1.6}, "slopes_of_the_formation_energy": {"meV_per_%_of_biaxial_strain": {"(0 0 1)": {"HSE06": 32, "DD-r²SCAN": 38, "r²SCAN": 42}}, "meV_per_%_of_strain_under_uniaxial_stress": {"[1 0 0], [1 1 0], [0 1 0]": {"HSE06": 11, "DD-r²SCAN": 13, "r²SCAN": 14}}}}], "levels": [{"transition": "(+2/0)", "notes": ["These charges' lowest forms are different centres, on unlike sites, along unlike axes or with their parts exchanged. So this level and its shifts hold only if the defect can move from one to the other."], "above_the_valence_band_eV": {"HSE06": 0.91, "DD-r²SCAN": 1.07, "r²SCAN": 0.34}, "growth_of_its_distance_from_the_valence_band_meV_per_GPa": {"HSE06": -37, "DD-r²SCAN": -37, "r²SCAN": -39}, "growth_of_its_distance_from_the_conduction_band_meV_per_GPa": {"HSE06": 76, "DD-r²SCAN": 74, "r²SCAN": 74}}], "agreement_of_the_methods": "Each of the defect's volumes and slopes has 3 methods. Of the 10 that aren't close to zero, they agree on every sign, and their range is a median 4% of the largest size. They agree on the order of the charges' volumes.", "series_in_HSE06": {"hydrostatic_pressure": {"volume_change_%": [-1.5, 0.0, 1.5], "pressure_GPa": [3.09, 0.0, -2.88], "band_gap_eV": [3.341, 3.225, 3.11], "charge_+2": {"change_in_formation_energy_meV": [200, 0, -204], "the_same_at_the_conduction_band_meV": [432, 0, -434], "mean_distance_from_Zn_to_its_3_nearest_N_Å": [1.927, 1.936, 1.945], "mean_distance_from_an_empty_site_of_N_to_its_neighbours_Å": [2.342, 2.369, 2.395]}, "charge_0": {"change_in_formation_energy_meV": [-28, 0, 12], "mean_distance_from_Zn_to_its_3_nearest_N_Å": [1.968, 1.976, 1.984], "mean_distance_from_an_empty_site_of_N_to_its_neighbours_Å": [1.918, 1.945, 1.971]}, "(+2/0)_between_different_centres_above_the_valence_band_eV": [0.799, 0.913, 1.021]}, "biaxial_strain_on_(0 0 1)": {"strain_%": [-2.0, -1.0, 0.0, 1.0, 2.0], "stress_GPa": [-9.77, -4.71, 0.0, 4.37, 8.4], "volume_change_per_unit_strain": 1.52, "band_gap_eV": [3.321, 3.282, 3.225, 3.094, 2.944], "rise_of_the_valence_top_beyond_its_mean_slope_meV": [15, 4, 0, 62, 137], "charge_+2": {"change_in_formation_energy_meV": [498, 259, 0, -157, -314], "the_same_at_the_conduction_band_meV": [690, 373, 0, -419, -876], "mean_distance_from_Zn_to_its_3_nearest_N_Å": [1.92, 1.928, 1.936, 1.944, 1.953], "mean_distance_from_an_empty_site_of_N_to_its_neighbours_Å": [2.307, 2.339, 2.369, 2.399, 2.429]}, "charge_0": {"change_in_formation_energy_meV": [-127, -48, 0, 17, 4], "mean_distance_from_Zn_to_its_3_nearest_N_Å": [1.942, 1.959, 1.976, 1.995, 2.017], "mean_distance_from_an_empty_site_of_N_to_its_neighbours_Å": [1.904, 1.923, 1.945, 1.966, 1.987]}, "(+2/0)_between_different_centres_above_the_valence_band_eV": [0.601, 0.76, 0.913, 1.0, 1.072]}, "uniaxial_stress_along_[1 0 0]_unless_another_is_named": {"strain_%": [-1.0, 0.0, 1.0], "stress_GPa": [-3.15, 0.0, 3.02], "volume_change_per_unit_strain": 0.52, "band_gap_eV": [3.206, 3.225, 3.166], "rise_of_the_valence_top_beyond_its_mean_slope_meV": [39, 0, 36], "charge_+2": {"direction": ["[1 0 0]", null, "[1 1 0]"], "change_in_formation_energy_meV": [157, 0, -38], "the_same_at_the_conduction_band_meV": [119, 0, -156], "mean_distance_from_Zn_to_its_3_nearest_N_Å": [1.934, 1.936, 1.941], "mean_distance_from_an_empty_site_of_N_to_its_neighbours_Å": [2.358, 2.369, 2.379]}, "charge_0": {"change_in_formation_energy_meV": [-16, 0, 6], "mean_distance_from_Zn_to_its_3_nearest_N_Å": [1.97, 1.976, 1.983], "mean_distance_from_an_empty_site_of_N_to_its_neighbours_Å": [1.938, 1.945, 1.952]}, "(+2/0)_between_different_centres_above_the_valence_band_eV": [0.827, 0.913, 0.935]}}, "run_times": ["HSE06 relaxation and search for lower states of the perfect supercell, in the DFT code (156 atoms): 30 s on one H200.", "HSE06 relaxation and search for lower states, in the DFT code, 2 runs (155 atoms): 28 to 30 s each on one H100.", "HSE06 relaxations and searches for lower states under strain of the perfect supercell, in the DFT code, 3 runs (156 atoms): 46 to 88 s each on one H200.", "HSE06 relaxations and searches for lower states under strain of the perfect supercell, in the DFT code (156 atoms): 52 s on one H100.", "HSE06 relaxations and searches for lower states under strain, in the DFT code, 2 runs (155 atoms): 177 to 180 s each on one H100.", "DD-r²SCAN relaxation and search for lower states of the perfect supercell, in the DFT code (156 atoms): 40 s on one H200.", "DD-r²SCAN relaxation and search for lower states, in the DFT code, 2 runs (155 atoms): 37 to 38 s each on one H100.", "r²SCAN relaxation and search for lower states of the perfect supercell, in the DFT code (156 atoms): 181 s on 8 vCPUs (AMD EPYC).", "r²SCAN relaxation and search for lower states, in the DFT code, 2 runs (155 atoms): 191 to 226 s each on 8 vCPUs (AMD EPYC 9755)."]}